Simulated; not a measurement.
{"property": "binding of a point defect to a dislocation", "host": "Ru", "host_structure": "hcp", "dislocation": "basal ⟨a⟩ edge dislocation", "burgers_vector": "1/3⟨11-20⟩, 2.69 Å long", "line": "⟨1-100⟩", "glide_plane": "(0001)", "defect": "Os in place of Ru", "series": ["Substitutes for Ru, and its vacancy, at the basal ⟨a⟩ edge dislocation in Ru, by defect", "Os in place of Ru at the dislocations of Ru, by dislocation", "Substitutional Os at the basal ⟨a⟩ edge dislocation in hcp elements, by host"], "definition": "The defect's energy in the perfect crystal less that at its best place found at the core, each over the same cell without it, so that a positive value means attraction. The defect is defined by the atoms added and removed, and may take any shape.", "cell": "A periodic cell of 744 atoms, 9.3 Å long along the line, has two straight dislocations of opposite sign. Each lies 23 Å from the nearest other, and the cell was strained to cancel its mean normal stresses across the line, which leaves shear stresses of up to 1.7 GPa. Like dislocations repeat every 42 Å on a glide plane, which makes a split or spread core narrower than a lone one. One dislocation takes the defect.", "method": "Plane-wave PAW DFT in our DFT code, at 0 K, with no vibrations or spin–orbit coupling. Every run has a cutoff of 330 eV (the middle of its fade, and below the program's default for many elements), with our DFT code's larger frozen core for Ru, and Gaussian smearing of 0.25 eV. PBEsol relaxed the structures, at its own lattice. The values in r²SCAN and RPBE are single points on those, scaled to each one's own volume. Each supercell's energy follows our DFT code's search for lower electronic states, magnetic ones included. The reference is a perfect supercell of 256 atoms with the same length along the line. Forces are under 0.02 eV/Å, with the atoms over 11 Å across the line from the defect held, on a 1×1×2 k-mesh that is shifted by a quarter step. Half-shifted meshes of 2×2×6 and 3×3×7 in the two cells, run from the same moments with no new search, change PBEsol's binding by -0.01 eV, which is added to each method's value. They also decide between places within 0.08 eV.", "search": "At the core the learned potential PET-MAD made 47 relaxations, from unlike sites and from random leaps. DFT relaxed 6 structures: the lowest of those and some sites picked for their strain or bonding. The perfect crystal was searched likewise, with 1 in DFT.", "known_errors": "This kind of calculation narrowly missed its check against measurements. r²SCAN gave 9 of 13 bindings within a factor of 1.5 (median error 18%), while H in Al, N in Fe, O in Ta and Ag in Al were 36 to 70% too weak. Differences between like cases had 13 of 16 signs right, but a median error of 53%, where 50% was allowed. That covers only the hosts Al, Fe, Ni, Cu, Ag, Ta and W. In a test with embedded-atom potentials, this cell bound a vacancy 35% more strongly in Mg and 9% more strongly in Zr than a cell over twice as wide. In 5 DFT repeats, a line at least half as long again changed the binding by 0.015 eV (3%) on average. In 11 random cases, a search twice as wide and from another seed changed none by over 0.03 eV (3%). On nine bindings in Al, Cu, Mo and W, eight of them in smaller cells, r²SCAN in VASP differed by 0.012 eV (2%) on average, and by at most 0.035 eV (9%). On 27 in Al, Nb and Ta it differed by 0.029 eV (4%) on average, and most for Fe, whose moments differed too: by 0.12 eV (14%) in Ta, and by 0.23 eV in Nb, where our DFT code found no binding. In 58 tests of r²SCAN, PBEsol and RPBE on small cells, these settings gave forces within 0.5% of those at 600 eV with the default cores.", "binding_energy_eV": {"PBEsol": 0.04, "r²SCAN": 0.05, "RPBE": 0.03}, "agreement": "At least one is within 0.03 eV of zero, so the sign is unsure. They span 0.02 eV, or 50% of their mean size.", "by_place": {"about": "PBEsol's binding at each unlike place that it relaxed, on the relaxations' mesh, plus the finer meshes' change of the best place's binding. So the other rows can be 0.1 eV off.", "columns": ["x from the core's middle (Å)", "y", "the clean site's volume (% over the crystal's)", "nearest atoms", "binding (eV)"], "rows": [[0.3, 3.8, 4.0, "12 Ru at 2.55–2.92 Å", 0.04], [-4.0, 3.9, 5.0, "12 Ru at 2.61–2.84 Å", 0.03], [8.3, -10.9, -0.2, "12 Ru at 2.62–2.69 Å", -0.01, "between the dislocations"], [-2.3, -2.6, -5.0, "12 Ru at 2.57–2.69 Å", -0.08], [3.4, 1.8, 12.0, "11 Ru at 2.58–2.95 Å", -0.1], [-3.5, -0.4, -2.5, "11 Ru at 2.49–2.72 Å", -0.11]]}, "structures_in_PBEsol": {"about": "Of the main states. Atoms are given in Å from the guest, with z along the line, and at the core y normal to (0001). The crystal's nearest neighbours are 2.66 Å apart. A Löwdin charge depends on its basis, and suits only a comparison of the two places.", "clean_core": {"atoms_unlike_the_crystal's_by_common_neighbour_analysis_in_4.66_ang_of_line": {"fcc": 4, "other": 10}}, "at_the_core": {"ang_from_the_core's_middle": 3.9, "side": "away from the extra half-plane (stretched)", "clean_site's_Voronoi_volume_percent_over_the_crystal's": 4.0, "nearest_atoms": "12 Ru at 2.55–2.92 Å", "ang_off_its_site": 0.07, "host_atoms_that_moved_over_0.3_bonds": 0, "Lowdin_charge_e": 0.23, "moment_added_to_the_cell_muB": 0.0, "atoms": ["Os 0.00 0.00 0.00", "Ru 0.22 -2.03 -1.53", "Ru 1.41 2.11 0.68", "Ru -1.43 2.13 0.67", "Ru -0.01 2.10 -1.64", "Ru -1.46 0.05 2.28", "Ru 1.43 0.00 2.30", "Ru -1.45 0.03 -2.33", "Ru -1.68 -2.04 0.76", "Ru 1.69 -2.05 0.75", "Ru 1.46 0.07 -2.37", "Ru 2.89 0.08 -0.07", "Ru -2.92 0.05 -0.08", "Ru -0.01 2.13 3.00", "Ru -0.19 -2.04 3.15", "Ru 2.83 2.17 -1.67", "Ru -2.85 2.16 -1.67", "Ru 3.00 -1.99 -1.66"]}, "in_the_perfect_crystal": {"nearest_atoms": "12 Ru at 2.63–2.69 Å", "ang_off_its_site": 0.0, "host_atoms_that_moved_over_0.3_bonds": 0, "Lowdin_charge_e": 0.24, "moment_added_to_the_cell_muB": 0.0, "atoms": ["Os 0.00 0.00 0.00", "Ru 0.00 -2.12 1.55", "Ru 0.00 2.12 1.55", "Ru 1.35 -2.12 -0.78", "Ru -1.35 -2.12 -0.78", "Ru 1.35 2.12 -0.78", "Ru -1.35 2.12 -0.78", "Ru -2.69 0.00 0.00", "Ru -1.34 0.00 -2.33", "Ru 1.35 0.00 2.33", "Ru -1.35 0.00 2.33", "Ru 2.69 0.00 0.00", "Ru 1.34 0.00 -2.33", "Ru 2.69 -2.13 1.55", "Ru 2.69 2.13 1.55", "Ru -2.69 -2.13 1.55", "Ru -2.69 2.13 1.55", "Ru 0.00 -2.13 -3.11", "Ru 0.00 2.13 -3.11"]}}, "run_times": ["PBEsol relaxation of the host alone in the dipole's cell, with a search for lower electronic states, in our DFT code (744 atoms): 293 s on one H200.", "a search of a defect's sites and shapes, with the learned potential PET-MAD, 2 runs (256 to 744 atoms): 113 to 146 s each on 16 vCPUs (AMD EPYC, Intel Xeon).", "PBEsol relaxation of the defect in the dipole's cell, with a search for lower electronic states, in our DFT code, 6 runs (744 atoms): 214 to 227 s each on one H100.", "PBEsol single point of the host alone in the dipole's cell, on a finer mesh, in our DFT code, 2 runs (744 atoms): 91 to 172 s each on one H200.", "PBEsol single point of the defect in the dipole's cell, on a finer mesh, in our DFT code, which lacked memory, which ended unfinished, 2 runs: 780 to 1,222 s each on 32 vCPUs (AMD EPYC, Intel Xeon).", "PBEsol single point of the defect in the dipole's cell, on a finer mesh, in our DFT code, 2 runs (744 atoms): 170 s each on one H100.", "r²SCAN single point of the defect in the dipole's cell, with a search for lower electronic states, in our DFT code (744 atoms): 353 s on one H100.", "r²SCAN single point of the host alone in the dipole's cell, with a search for lower electronic states, in our DFT code (744 atoms): 313 s on one H200.", "RPBE single point of the defect in the dipole's cell, with a search for lower electronic states, in our DFT code (744 atoms): 205 s on one H100.", "RPBE single point of the host alone in the dipole's cell, with a search for lower electronic states, in our DFT code (744 atoms): 185 s on one H200.", "PBEsol relaxation of the host alone in the perfect supercell, with a search for lower electronic states, in our DFT code (256 atoms): 671 s on 16 vCPUs (AMD EPYC).", "PBEsol relaxation of the defect in the perfect supercell, with a search for lower electronic states, in our DFT code (256 atoms): 28 s on one H100.", "PBEsol single point of the host alone in the perfect supercell, on a finer mesh, in our DFT code (256 atoms): 28 s on one H200.", "PBEsol single point of the defect in the perfect supercell, on a finer mesh, in our DFT code (256 atoms): 28 s on one H100.", "r²SCAN single point of the defect in the perfect supercell, with a search for lower electronic states, in our DFT code (256 atoms): 37 s on one H100.", "r²SCAN single point of the host alone in the perfect supercell, with a search for lower electronic states, in our DFT code (256 atoms): 1,040 s on 16 vCPUs (AMD EPYC).", "RPBE single point of the defect in the perfect supercell, with a search for lower electronic states, in our DFT code (256 atoms): 24 s on one H100.", "RPBE single point of the host alone in the perfect supercell, with a search for lower electronic states, in our DFT code (256 atoms): 582 s on 16 vCPUs (AMD EPYC)."]}